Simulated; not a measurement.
{"series": "Solutes and the host's own atoms diffusing along the Σ17 (530)[001] symmetric tilt boundary of W (bcc)", "what_changes": "the moving element", "about": "These values are gathered from the members' own records, and the series may have further members that aren't given here. A pair of members is compared in the methods that have both. The methods disagree on it if two put it in opposite orders, each by more than any stated margin, and it's otherwise too close to tell if one is within that margin. Signs are counted likewise. A percentage is null where the mean size is within the margin. Agreement between methods doesn't show that they're right.", "quantities": [{"quantity": "activation energy in the easiest direction, in eV", "methods_and_checks": ["r²SCAN forms and saddles in the DFT code, from a learned potential's search, with the other methods as single points on those structures, scaled to their own lattices. They're at 0 K, with one defect in a small periodic cell. Each activation energy counts from the lowest state in its own cell, so a boundary that binds the mover can have a higher one than the crystal and still carry more. H, B, C, N and O were made to travel only as interstitials. This sort missed its lab check, of activation energies in metals. Differences between guests in one metal were off by 0.41 eV, or 148% of their measured size. Differences between metals' self-diffusion were off by 0.50 eV, or 54% of their measured size. Most guests' measurements are of the triple product, which includes segregation, and were compared with the route's top over the guest in the perfect crystal. The median of three of our higher-energy boundaries stood for a polycrystal. Each was taken in its easiest direction, though a real polycrystal needs the harder ones too."], "members": [{"member": "H", "r²SCAN": 0.19, "PBEsol": 0.25, "RPBE": 0.19}, {"member": "B", "r²SCAN": 2.84, "PBEsol": 2.77, "RPBE": 2.55}, {"member": "C", "r²SCAN": 1.83, "PBEsol": 1.8, "RPBE": 1.59}, {"member": "N", "r²SCAN": 1.22, "PBEsol": 1.28, "RPBE": 1.08}, {"member": "O", "r²SCAN": 1.15, "PBEsol": 1.14, "RPBE": 1.07}, {"member": "F", "r²SCAN": 0.6, "PBEsol": 0.62, "RPBE": 0.62}, {"member": "Si", "note": "For Si as an interstitial, or on a site beside an interstitial W atom, at the boundary: at its highest point along [001] the two sides have sheared by 0.4 Å, which one defect couldn't do to a wide boundary, so that barrier may depend on the cell's width.", "r²SCAN": 2.19, "PBEsol": 2.05, "RPBE": 1.95}, {"member": "Cl", "note": "For Cl as an interstitial, or on a site beside an interstitial W atom, at the boundary: its highest hop along [001] moves 6 atoms at once, by 9.2 Å in all, in a cell only 9.5 Å wide, so its barrier may depend on that width.", "r²SCAN": 1.89, "PBEsol": 1.78, "RPBE": 1.78}, {"member": "Ti", "r²SCAN": 3.34, "PBEsol": 3.19, "RPBE": 3.13}, {"member": "W's own atoms", "r²SCAN": 2.88, "PBEsol": 2.85, "RPBE": 2.62}], "agreement": {"margin": 0.05, "all methods": {"on_each_member's_sign": {"agree": 10, "disagree": 0}, "on_each_pair's_order": {"agree": 42, "disagree": 0, "too_close_to_tell": 3}}, "PBEsol against r²SCAN": {"on_each_member's_sign": {"agree": 10, "disagree": 0}, "on_each_pair's_order": {"agree": 43, "disagree": 0, "too_close_to_tell": 2}, "mean_difference": -0.04, "mean_absolute_difference_as_percent_of_the_mean_size": 3.8, "mean_absolute_difference_in_changes_between_members_as_percent_of_their_mean_size": 7.4}, "RPBE against r²SCAN": {"on_each_member's_sign": {"agree": 10, "disagree": 0}, "on_each_pair's_order": {"agree": 43, "disagree": 0, "too_close_to_tell": 2}, "mean_difference": -0.155, "mean_absolute_difference_as_percent_of_the_mean_size": 8.8, "mean_absolute_difference_in_changes_between_members_as_percent_of_their_mean_size": 10.5}}}, {"quantity": "segregation energy of the lowest state, in eV (negative where it's bound)", "methods_and_checks": ["r²SCAN forms and saddles in the DFT code, from a learned potential's search, with the other methods as single points on those structures, scaled to their own lattices. They're at 0 K, with one defect in a small periodic cell. Each activation energy counts from the lowest state in its own cell, so a boundary that binds the mover can have a higher one than the crystal and still carry more. H, B, C, N and O were made to travel only as interstitials. This sort missed its lab check, of activation energies in metals. Differences between guests in one metal were off by 0.41 eV, or 148% of their measured size. Differences between metals' self-diffusion were off by 0.50 eV, or 54% of their measured size. Most guests' measurements are of the triple product, which includes segregation, and were compared with the route's top over the guest in the perfect crystal. The median of three of our higher-energy boundaries stood for a polycrystal. Each was taken in its easiest direction, though a real polycrystal needs the harder ones too."], "members": [{"member": "H", "r²SCAN": -1.0, "PBEsol": -1.05, "RPBE": -0.97}, {"member": "B", "r²SCAN": -3.97, "PBEsol": -3.86, "RPBE": -3.6}, {"member": "C", "r²SCAN": -2.83, "PBEsol": -2.73, "RPBE": -2.51}, {"member": "N", "r²SCAN": -2.59, "PBEsol": -2.5, "RPBE": -2.37}, {"member": "O", "r²SCAN": -2.97, "PBEsol": -2.82, "RPBE": -2.75}, {"member": "F", "r²SCAN": -3.09, "PBEsol": -2.83, "RPBE": -2.79}, {"member": "Si", "note": "For Si as an interstitial, or on a site beside an interstitial W atom, at the boundary: at its highest point along [001] the two sides have sheared by 0.4 Å, which one defect couldn't do to a wide boundary, so that barrier may depend on the cell's width.", "r²SCAN": -1.31, "PBEsol": -1.05, "RPBE": -1.17}, {"member": "Cl", "note": "For Cl as an interstitial, or on a site beside an interstitial W atom, at the boundary: its highest hop along [001] moves 6 atoms at once, by 9.2 Å in all, in a cell only 9.5 Å wide, so its barrier may depend on that width.", "r²SCAN": -2.8, "PBEsol": -2.34, "RPBE": -2.41}, {"member": "Ti", "r²SCAN": -0.01, "PBEsol": 0.09, "RPBE": 0.01}], "agreement": {"margin": 0.05, "all methods": {"on_each_member's_sign": {"agree": 8, "disagree": 0, "too_close_to_tell": 1}, "on_each_pair's_order": {"agree": 32, "disagree": 1, "too_close_to_tell": 3}}, "PBEsol against r²SCAN": {"on_each_member's_sign": {"agree": 8, "disagree": 0, "too_close_to_tell": 1}, "on_each_pair's_order": {"agree": 32, "disagree": 1, "too_close_to_tell": 3}, "mean_difference": 0.164, "mean_absolute_difference_as_percent_of_the_mean_size": 7.7, "mean_absolute_difference_in_changes_between_members_as_percent_of_their_mean_size": 11.4}, "RPBE against r²SCAN": {"on_each_member's_sign": {"agree": 8, "disagree": 0, "too_close_to_tell": 1}, "on_each_pair's_order": {"agree": 33, "disagree": 0, "too_close_to_tell": 3}, "mean_difference": 0.223, "mean_absolute_difference_as_percent_of_the_mean_size": 9.8, "mean_absolute_difference_in_changes_between_members_as_percent_of_their_mean_size": 11.5}}}, {"quantity": "activation energy in the easiest direction less the perfect crystal's, in eV", "methods_and_checks": ["r²SCAN forms and saddles in the DFT code, from a learned potential's search, with the other methods as single points on those structures, scaled to their own lattices. They're at 0 K, with one defect in a small periodic cell. Each activation energy counts from the lowest state in its own cell, so a boundary that binds the mover can have a higher one than the crystal and still carry more. H, B, C, N and O were made to travel only as interstitials. This sort missed its lab check, of activation energies in metals. Differences between guests in one metal were off by 0.41 eV, or 148% of their measured size. Differences between metals' self-diffusion were off by 0.50 eV, or 54% of their measured size. Most guests' measurements are of the triple product, which includes segregation, and were compared with the route's top over the guest in the perfect crystal. The median of three of our higher-energy boundaries stood for a polycrystal. Each was taken in its easiest direction, though a real polycrystal needs the harder ones too."], "members": [{"member": "H", "r²SCAN": -0.03, "PBEsol": 0.05, "RPBE": -0.01}, {"member": "B", "r²SCAN": 1.15, "PBEsol": 1.17, "RPBE": 0.99}, {"member": "C", "r²SCAN": 0.23, "PBEsol": 0.23, "RPBE": 0.11}, {"member": "N", "r²SCAN": 0.39, "PBEsol": 0.52, "RPBE": 0.4}, {"member": "O", "r²SCAN": 0.99, "PBEsol": 0.94, "RPBE": 0.86}, {"member": "F", "r²SCAN": -0.36, "PBEsol": -0.42, "RPBE": -0.52}, {"member": "Si", "note": "For Si as an interstitial, or on a site beside an interstitial W atom, at the boundary: at its highest point along [001] the two sides have sheared by 0.4 Å, which one defect couldn't do to a wide boundary, so that barrier may depend on the cell's width.", "r²SCAN": -3.06, "PBEsol": -2.93, "RPBE": -2.74}, {"member": "Cl", "note": "For Cl as an interstitial, or on a site beside an interstitial W atom, at the boundary: its highest hop along [001] moves 6 atoms at once, by 9.2 Å in all, in a cell only 9.5 Å wide, so its barrier may depend on that width.", "r²SCAN": -2.09, "PBEsol": -2.24, "RPBE": -2.1}, {"member": "Ti", "r²SCAN": -2.23, "PBEsol": -2.1, "RPBE": -1.85}, {"member": "W's own atoms", "r²SCAN": -2.61, "PBEsol": -2.3, "RPBE": -2.25}], "agreement": {"margin": 0.05, "all methods": {"on_each_member's_sign": {"agree": 9, "disagree": 0, "too_close_to_tell": 1}, "on_each_pair's_order": {"agree": 44, "disagree": 1}}, "PBEsol against r²SCAN": {"on_each_member's_sign": {"agree": 9, "disagree": 0, "too_close_to_tell": 1}, "on_each_pair's_order": {"agree": 44, "disagree": 1}, "mean_difference": 0.054, "mean_absolute_difference_as_percent_of_the_mean_size": 8.1, "mean_absolute_difference_in_changes_between_members_as_percent_of_their_mean_size": 8.2}, "RPBE against r²SCAN": {"on_each_member's_sign": {"agree": 9, "disagree": 0, "too_close_to_tell": 1}, "on_each_pair's_order": {"agree": 44, "disagree": 1}, "mean_difference": 0.051, "mean_absolute_difference_as_percent_of_the_mean_size": 12.7, "mean_absolute_difference_in_changes_between_members_as_percent_of_their_mean_size": 13.4}}}, {"quantity": "activation energy of that mover's dilute flux in the easiest direction less the perfect crystal's, in eV (with the segregation energy counted)", "methods_and_checks": ["r²SCAN forms and saddles in the DFT code, from a learned potential's search, with the other methods as single points on those structures, scaled to their own lattices. They're at 0 K, with one defect in a small periodic cell. Each activation energy counts from the lowest state in its own cell, so a boundary that binds the mover can have a higher one than the crystal and still carry more. H, B, C, N and O were made to travel only as interstitials. This sort missed its lab check, of activation energies in metals. Differences between guests in one metal were off by 0.41 eV, or 148% of their measured size. Differences between metals' self-diffusion were off by 0.50 eV, or 54% of their measured size. Most guests' measurements are of the triple product, which includes segregation, and were compared with the route's top over the guest in the perfect crystal. The median of three of our higher-energy boundaries stood for a polycrystal. Each was taken in its easiest direction, though a real polycrystal needs the harder ones too."], "members": [{"member": "H", "r²SCAN": -1.03, "PBEsol": -1.0, "RPBE": -0.98}, {"member": "B", "r²SCAN": -2.82, "PBEsol": -2.69, "RPBE": -2.62}, {"member": "C", "r²SCAN": -2.6, "PBEsol": -2.49, "RPBE": -2.4}, {"member": "N", "r²SCAN": -2.19, "PBEsol": -1.98, "RPBE": -1.97}, {"member": "O", "r²SCAN": -1.99, "PBEsol": -1.88, "RPBE": -1.89}, {"member": "F", "r²SCAN": -3.45, "PBEsol": -3.25, "RPBE": -3.32}, {"member": "Si", "note": "For Si as an interstitial, or on a site beside an interstitial W atom, at the boundary: at its highest point along [001] the two sides have sheared by 0.4 Å, which one defect couldn't do to a wide boundary, so that barrier may depend on the cell's width.", "r²SCAN": -4.38, "PBEsol": -3.98, "RPBE": -3.91}, {"member": "Cl", "note": "For Cl as an interstitial, or on a site beside an interstitial W atom, at the boundary: its highest hop along [001] moves 6 atoms at once, by 9.2 Å in all, in a cell only 9.5 Å wide, so its barrier may depend on that width.", "r²SCAN": -4.89, "PBEsol": -4.59, "RPBE": -4.51}, {"member": "Ti", "r²SCAN": -2.24, "PBEsol": -2.01, "RPBE": -1.84}], "agreement": {"margin": 0.05, "all methods": {"on_each_member's_sign": {"agree": 9, "disagree": 0}, "on_each_pair's_order": {"agree": 34, "disagree": 0, "too_close_to_tell": 2}}, "PBEsol against r²SCAN": {"on_each_member's_sign": {"agree": 9, "disagree": 0}, "on_each_pair's_order": {"agree": 35, "disagree": 0, "too_close_to_tell": 1}, "mean_difference": 0.191, "mean_absolute_difference_as_percent_of_the_mean_size": 6.7, "mean_absolute_difference_in_changes_between_members_as_percent_of_their_mean_size": 9.2}, "RPBE against r²SCAN": {"on_each_member's_sign": {"agree": 9, "disagree": 0}, "on_each_pair's_order": {"agree": 34, "disagree": 0, "too_close_to_tell": 2}, "mean_difference": 0.239, "mean_absolute_difference_as_percent_of_the_mean_size": 8.4, "mean_absolute_difference_in_changes_between_members_as_percent_of_their_mean_size": 12.1}}}]}